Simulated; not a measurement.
{"property": "how strain changes a point defect's energies", "host": "zinc-blende GaSb", "formula": "GaSb", "defect": "Co on a site of Ga", "symbol": "Co_Ga", "method": "Plane-wave PAW DFT, in a supercell of 256 sites with one k-point away from Γ, Gaussian smearing of 0.01 eV and no symmetry, at 0 K and without vibrations, dispersion or spin–orbit coupling. Each charge starts from its own lowest site, structure and spin, which a search of many sites, rebonded shapes and random moves had found in r²SCAN and HSE06, without strain. HSE06 relaxed the atoms to 0.005 eV/Å without strain, and to 0.01 at each strain of the series. DD-r²SCAN and r²SCAN each moved the atoms again, without strain. Each method has its own lattice and elastic constants, and its cutoff's middle is 390 eV in HSE06, 570 eV in DD-r²SCAN and 570 eV in r²SCAN. DD-r²SCAN is a dielectric-dependent global hybrid on r²SCAN, whose 6.5% of exact exchange is the inverse of r²SCAN's optical permittivity. Each relaxed cell was searched for lower electronic states, with an open shell's net spin held. A strained one starts from the unstrained structure and magnetic order, so another form may come lower under strain. Dipoles come from the stress less the perfect supercell's, averaged over the defect's own symmetry. Charged formation energies have Kumagai and Oba's correction, with r²SCAN's static permittivity and its slope in the strain. Their dipoles take the band edge's own slope, in place of the program's estimated offset.", "known_error": "Against measurements, and as a share of their mean size, HSE06 missed the volumes of 12 dopants in Si, Ge, GaAs and diamond by 20% on average, the pressure shifts of 16 levels in Si, Ge, GaAs and InP by 19%, and the traceless dipoles of 6 defects in Si and diamond by 26%, with every clear sign right. Most of those levels' shifts are largely the band's own. No other host was checked, and so no oxide or nitride.", "definitions": "Strain and stress are positive in tension. The conventional cell's a lies along x and its b in the plane of x and y, and tensors are listed as xx, yy, zz, yz, xz and xy. The elastic dipole is minus the formation energy's slope in the strain, with the atoms' chemical potentials fixed. The relaxation volume is that energy's slope in the pressure, where 1 Å³ is 6.24 meV/GPa. It's the crystal's change of volume at a fixed number of sites. An atom's listed neighbours are only its nearest, and may leave out bonds that are over about a tenth longer. A charged defect's values depend on where its electrons go, and have the Fermi level tied to the valence band's top unless they name the conduction band. Where a strain splits either edge, dipoles and slopes take its mean, while the series takes the highest valence state and the lowest conduction one. Under biaxial strain the crystal is a film on the named plane with a free face, and under uniaxial stress a bar along the named direction with free sides, both by linear elasticity.", "notes": [], "host_crystal": {"space_group": "F-43m", "a_b_c_Å": {"HSE06": [6.141, 6.141, 6.141], "DD-r²SCAN": [6.122, 6.122, 6.122], "r²SCAN": [6.132, 6.132, 6.132]}, "volume_per_atom_Å3": {"HSE06": 28.94, "DD-r²SCAN": 28.68, "r²SCAN": 28.82}, "bulk_modulus_GPa": {"HSE06": 54, "DD-r²SCAN": 55, "r²SCAN": 54}, "elastic_constants_in_HSE06_GPa": {"C11": 87, "C12": 37, "C44": 44}, "band_gap_eV": {"HSE06": 0.73, "DD-r²SCAN": 0.73, "r²SCAN": 0.42}, "gap_under_pressure_meV_per_GPa": {"HSE06": 153.1, "DD-r²SCAN": 144.9, "r²SCAN": 141.1}, "dipole_to_add_per_unit_charge_for_the_conduction_band_in_HSE06_eV": [8.2, 8.2, 8.2, 0.0, 0.0, 0.0]}, "states": [{"charge": -1, "net_spin_μB": 3, "structure_in_HSE06": {"point_group_within_0.04_Å": "-43m", "in_words": "One Co has 4 Sb at 2.61 Å, and lies on a site of Ga, which in the perfect crystal has 4 neighbours at a mean 2.66 Å. The largest moments, in μB, are 2.52 on Co.", "nearest_atoms_Å": ["Co 0.00 0.00 0.00", "Sb -1.51 1.51 1.51", "Sb -1.51 -1.51 -1.51", "Sb 1.51 1.51 -1.51", "Sb 1.51 -1.51 1.51"]}, "Bader_charges_and_volumes_in_HSE06": "Co +0.45 e and 17.9 Å³; the perfect host's Ga +0.44 e and 20.6 Å³; the perfect host's Sb -0.44 e and 37.3 Å³", "elastic_dipole_eV": {"HSE06": [-1.3, -1.3, -1.3, 0.0, 0.0, 0.0], "DD-r²SCAN": [-2.1, -2.1, -2.1, 0.0, 0.0, 0.0], "r²SCAN": [-2.6, -2.6, -2.6, 0.0, 0.0, 0.0]}, "relaxation_volume_Å3": {"HSE06": -3.9, "DD-r²SCAN": -6.0, "r²SCAN": -7.9}, "relaxation_volume_with_the_Fermi_level_at_the_conduction_band_Å3": {"HSE06": -28.4, "DD-r²SCAN": -29.3, "r²SCAN": -30.5}, "slopes_of_the_formation_energy": {"meV_per_%_of_biaxial_strain": {"(0 0 1)": {"HSE06": 15, "DD-r²SCAN": 24, "r²SCAN": 30}}, "meV_per_%_of_strain_under_uniaxial_stress": {"[1 1 0]": {"HSE06": 7, "DD-r²SCAN": 12, "r²SCAN": 15}}}}], "agreement_of_the_methods": "Each of the defect's volumes and slopes has 3 methods. Of the 4 that aren't close to zero, they agree on every sign, and their range is a median 51% of the largest size.", "series_in_HSE06": {"hydrostatic_pressure": {"volume_change_%": [-1.5, 0.0, 1.5], "pressure_GPa": [0.83, 0.0, -0.77], "band_gap_eV": [0.858, 0.734, 0.612], "charge_-1": {"change_in_formation_energy_meV": [-21, 0, 18], "mean_distance_from_Co_to_its_4_nearest_Sb_Å": [2.594, 2.609, 2.624]}}, "biaxial_strain_on_(0 0 1)": {"strain_%": [-2.0, -1.0, 0.0, 1.0, 2.0], "stress_GPa": [-2.0, -0.96, 0.0, 0.9, 1.73], "volume_change_per_unit_strain": 1.16, "band_gap_eV": [0.836, 0.788, 0.734, 0.565, 0.399], "rise_of_the_valence_top_beyond_its_mean_slope_meV": [84, 40, 0, 73, 143], "what_spin–orbit_coupling_would_add_to_that_rise_meV": [4, 1, 0, -33, -59], "charge_-1": {"change_in_formation_energy_meV": [-123, -57, 0, -60, -120], "mean_distance_from_Co_to_its_4_nearest_Sb_Å": [2.587, 2.598, 2.609, 2.621, 2.633]}}, "uniaxial_stress_along_[1 1 0]": {"strain_%": [-1.0, 0.0, 1.0], "stress_GPa": [-0.93, 0.0, 0.88], "volume_change_per_unit_strain": 0.56, "band_gap_eV": [0.717, 0.734, 0.653], "rise_of_the_valence_top_beyond_its_mean_slope_meV": [61, 0, 34], "what_spin–orbit_coupling_would_add_to_that_rise_meV": [-27, 0, -6], "charge_-1": {"change_in_formation_energy_meV": [-69, 0, -28], "mean_distance_from_Co_to_its_4_nearest_Sb_Å": [2.604, 2.609, 2.615]}}}, "run_times": ["HSE06 relaxation and search for lower states of the perfect supercell, in the DFT code (256 atoms): 101 s on one H100.", "HSE06 relaxation and search for lower states, in the DFT code (256 atoms): 144 s on one H100.", "HSE06 relaxations and searches for lower states under strain of the perfect supercell, in the DFT code, 3 runs (256 atoms): 193 to 376 s each on one H100.", "HSE06 relaxations and searches for lower states under strain, in the DFT code (256 atoms): 961 s on one H100.", "DD-r²SCAN relaxation and search for lower states of the perfect supercell, in the DFT code (256 atoms): 174 s on one H200.", "DD-r²SCAN relaxation and search for lower states, in the DFT code (256 atoms): 228 s on one H100.", "r²SCAN relaxation and search for lower states of the perfect supercell, in the DFT code (256 atoms): 449 s on 32 vCPUs (AMD EPYC).", "r²SCAN relaxation and search for lower states, in the DFT code (256 atoms): 2,160 s on 32 vCPUs (AMD EPYC 9755)."]}